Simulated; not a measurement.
{"formula": "BaLaInO4", "space_group": "P2_1/c", "property": "dielectric response", "method": {"name": "r²SCAN perturbation theory, at 0 K", "program": "dft", "known_error": "In our tests against measurements, in r²SCAN, electronic permittivities of main-group and closed-shell compounds were typically 4% too high (65 crystals), and static ones from 20 to 40 were 16% off (20, mostly measured at room temperature)."}, "notes": ["The indices and the reflectance, at normal incidence, hold well below the gap and above the vibrations, and the polarisability is by Clausius and Mossotti's relation. A single permittivity is a mean over directions, and the single index and the reflectance follow from the mean electronic permittivity. The principal indices are listed lowest first, and the birefringence is their spread.", "Tensors have x along a and y in the plane of a and b, and a Born tensor is that of the atom at its site's listed position, with a row for each direction of the field. An element's sites are numbered in the structure's order.", "The listed frequencies are harmonic, at Γ and transverse, with each degenerate set given once. Stability away from Γ wasn't calculated.", "The remaining notes are on the crystal's structure and ground state.", "The gap in r²SCAN is typically 20 to 30% too narrow, by our tests."], "caution": "The crystal's structure or ground state is in some doubt; see the notes after the results.", "values": {"static_permittivity": 22.3, "electronic_permittivity": 4.21, "ionic_permittivity": 18.1, "refractive_index": 2.05, "principal_refractive_indices": [2.043, 2.053, 2.062], "birefringence": 0.019, "reflectance_below_the_gap": 0.119, "electronic_polarisability_Å3_per_formula_unit": 14.1, "static_permittivity_tensor": [[19.6, 0, -1.6], [0, 24.4, 0], [-1.6, 0, 23.0]], "electronic_permittivity_tensor": [[4.25, 0, 0.02], [0, 4.21, 0], [0.02, 0, 4.18]], "born_charges_e": [{"site": "Ba", "mean": 2.73, "tensor": [[2.59, 0.11, -0.1], [0.12, 2.94, 0], [-0.08, -0.01, 2.67]]}, {"site": "La", "mean": 3.91, "tensor": [[4.01, -0.03, 0.08], [0.01, 4.0, -0.01], [0.07, 0.01, 3.72]]}, {"site": "In", "mean": 3.39, "tensor": [[3.59, -0.1, 0.08], [0.05, 3.2, -0.12], [0.08, 0.01, 3.4]]}, {"site": "O1", "mean": -2.41, "tensor": [[-2.37, 0.46, -0.05], [0.37, -2.66, 0.08], [-0.07, 0.1, -2.21]]}, {"site": "O2", "mean": -2.47, "tensor": [[-2.72, -0.16, 0.03], [-0.13, -1.94, -0.04], [0.06, -0.04, -2.74]]}, {"site": "O3", "mean": -2.54, "tensor": [[-2.65, -0.56, -0.13], [-0.67, -2.7, 0.02], [-0.13, 0.07, -2.27]]}, {"site": "O4", "mean": -2.62, "tensor": [[-2.44, 0.52, 0.07], [0.69, -2.84, 0.27], [0.07, 0.31, -2.56]]}], "infrared_active_frequencies_cm-1": [56, 70, 72, 75, 78, 88, 100, 108, 114, 133, 137, 147, 147, 181, 192, 194, 197, 199, 232, 235, 243, 245, 250, 257, 263, 274, 280, 295, 300, 341, 355, 365, 392, 498, 509, 538, 600, 624, 635], "permittivity_that_each_adds": [1.1, 0.2, 0.05, 0.19, 0.95, 0.13, 2.5, 1.22, 0.5, 0.57, 0.94, 0.05, 0.04, 0.21, 0.1, 0.02, 0.19, 0.18, 1.07, 0.32, 2.1, 0.42, 0.15, 0.23, 2.73, 0.54, 0.31, 0.22, 0.11, 0.25, 0.01, 0.09, 0.01, 0.03, 0.14, 0.12, 0.14, 0.0, 0.0], "other_optical_frequencies_cm-1": [52, 80, 82, 82, 84, 93, 104, 107, 114, 117, 120, 136, 137, 145, 160, 170, 170, 181, 187, 195, 199, 214, 229, 245, 245, 263, 264, 279, 312, 313, 319, 350, 359, 390, 395, 400, 477, 497, 511, 522, 600, 662], "highest_polar_longitudinal_frequency_cm-1": 647}, "structure": {"cell": {"a": 9.178, "b": 6.134, "c": 8.33, "beta": 103.15}, "sites": [["Ba", "4e", 0.1443, 0.2494, 0.0277], ["La", "4e", 0.4506, 0.7482, 0.6094], ["In", "4e", 0.1657, 0.7463, 0.2931], ["O", "4e", 0.0116, 0.0122, 0.226], ["O", "4e", 0.1756, 0.6947, 0.0456], ["O", "4e", 0.3518, 0.0001, 0.8676], ["O", "4e", 0.3773, 0.5374, 0.8302]], "relaxed_in": "r²SCAN", "starting_structure": "a guess, made by putting other elements into another crystal's structure, and relaxing or resizing it with learned potentials"}, "ground_state": {"method": "r²SCAN", "program": "dft", "energy_above_hull_meV_per_atom": 0, "magnetic_order": "none"}, "notes_on_the_results": {"notes": ["Of the 18.1 that the ions add to the mean permittivity, 2.73 comes from the vibration at 263 cm⁻¹ (kinetic energy 80% O and 15% La), 2.50 from that at 100 cm⁻¹ (39% La, 35% O, 13% Ba and 13% In) and 2.10 from that at 243 cm⁻¹ (80% O and 19% In). The lowest vibration that adds 0.1 or more is at 56 cm⁻¹ (36% O, 32% La and 30% Ba), and adds 1.10. The polar vibrations' mean frequency, weighted by what each adds and taken over inverse squares, is 121 cm⁻¹.", "The lowest optical vibration's kinetic energy is 88% Ba and 10% O, and the highest one's 99% O.", "The structure's symmetry forbids piezoelectricity.", "The remaining notes are on the crystal's structure and ground state.", "Learned potentials relaxed some other structures of this formula and put them higher, and DFT didn't calculate them, so one may still be lower."]}, "run_times": {"this_property": ["r²SCAN DFPT Γ-point phonons, permittivity and Born charges with their ground state (28 atoms, 24 k-points, further k-points of its own for the field's response): 62 s on 16 vCPUs (AMD EPYC)."]}}